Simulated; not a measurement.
{"material": "C2/c Cu₆Sn₅(110) on R-3m Ca₂PI(10-11)", "family": "metals on semiconductors and insulators", "design": {"substrate": "Ca2PI", "film": "Cu6Sn5", "fit": 1}, "method": "One abrupt interface between two stoichiometric slabs in vacuum, at 0 K, with the film strained to the substrate. Indices are on the axes of each space group's standard setting. Each crystal was relaxed beforehand in r²SCAN+rVV10 in VASP. The learned potential PET-MAD ranked its faces and endings, and with D3 chose the arrangement, and but for magnetic metals and some other magnets set the film's thinning and inner displacements and each slab's far face, which DFT holds as they are. r²SCAN+rVV10 in our DFT code (PAW, 480 eV, dipole correction) relaxed up to 6 Å on each side of the interface, and the same atoms of each slab alone, for up to three pairs of endings. The values are those of the pair with the highest work of separation less the cost of its two cuts, which is the potential's less what the bare slabs gain in DFT. Band edges are those of the unstrained bulk crystals in HSE06, plus any spin–orbit shift from r²SCAN in VASP, lined up by the atoms' potentials in each slab's middle, and followed to the interface along any field there.", "check_against_measurements": {"summary": "The barriers were compared with published measurements on 249 pairs, whatever face was measured and with a pair's two barriers related by its measured gap, and were 0.45 eV off for electrons and 0.53 for holes (root mean square), with the largest misses on wide gaps. Their differences between two substrates under one metal beat predicting none, though for electrons only narrowly without the gaps of over 5 eV, but those between two metals on one substrate didn't: they were 0.44 eV off against 0.38, though 70% of those measured at 0.2 eV or more had the right sign. The works were compared with those of 62 pairs, mostly from liquid drops on ceramics or glass and then raised by 28% (the median by which the solid metals' calculated surface energies exceed their liquids' measured surface tensions), and were 0.76 J/m² too high on average, most of all on nitrides, SiC and diamond, and their differences were worse than predicting none (1.04 against 0.54 J/m²). The dipole is unchecked. Where two metals' barriers were calculated to differ by 0.65 eV or more, the measured difference was typically a third of that, so a ranking of metals is the calculation's, and may not hold in real contacts. The 25 electron barriers that were calculated at 0.6 eV or less, with 1.5 eV or more for holes, were 0.5 eV too low on average. About a fifth of the library was added after this comparison: most of its magnets, ordered alloys and semimetals, every crystal of over 24 atoms, and those with Pr, Nd or a noble gas. Eleven electron barriers with those metals, seven of them Cr's, were then 0.77 eV off, or 0.43 without Cr on BN, which was 2.2 eV too low. Three more were stopped unfinished.", "properties": {"electron barrier": {"bar": "missed, with an error in a change of substrate of 0.63 eV, against a bar of 0.40 and 1.31 for predicting no change", "least_change_taken_as_resolved": "0.65 eV"}, "hole barrier": {"bar": "missed, with an error in a change of substrate of 0.80 eV, against a bar of 0.40 and 1.71 for predicting no change", "least_change_taken_as_resolved": "0.8 eV"}}, "failed": {"a barrier's change between two metals on one substrate": "an error of 0.44 eV, against a bar of 0.40 and 0.38 for predicting no change", "work of separation": "an error in a change of 1.04 J/m², against a bar of 0.45 and 0.54 for predicting no change"}}, "known_limit": "Against measurements of liquid metals on crystals with a gap, this method's works of separation did worse than predicting no change. They are those of ideal, clean faces, and can be many times the measured ones, above all on diamond, SiC and nitrides. Our DFT code often warns that a k-mesh, which is shifted off Γ, lacks the crystal's symmetry. For 107 bulk crystals with that warning, the HSE06 gaps were within 0.1 eV of VASP's. Its effect on the slabs is untested.", "warnings": ["Nothing tests how far the two crystals would react in time, or whether this interface could be grown. Other faces, endings or oxygen contents can give very different values."], "caution": "Some of these results are doubtful; see the notes after them.", "substrate": {"formula": "Ca2PI", "space_group": "R-3m", "lattice_lengths_A": [4.289, 4.289, 22.14], "face": "(10-11)", "cells_in_the_ending": 2, "outer_planes_before_relaxing": "I, Ca₂ at 0.8 Å, P₂ at 1.8 Å, Ca₂ at 2.8 Å", "on_the_relaxed_bare_face": "each element's outermost atom lies at a depth of 0.0 Å for I, 1.1 Å for Ca and 1.8 Å for P", "hse06_gap_eV": 2.32, "r2scan_rvv10_gap_without_spin_orbit_coupling_eV": 1.91, "spin_orbit_coupling_included": true, "bare_ionisation_energy_eV": 4.54, "bare_electron_affinity_eV": 2.21}, "film": {"formula": "Cu6Sn5", "space_group": "C2/c", "lattice_lengths_A": [10.944, 7.237, 9.824], "face": "(110)", "cells_in_the_ending": 1, "outer_planes_before_relaxing": "Cu₂, Sn at 0.3 Å, Cu₂Sn₂ at 1.3 Å, Cu at 1.6 Å", "on_the_relaxed_bare_face": "each element's outermost atom lies at a depth of 0.0 Å for Sn and 0.2 Å for Cu", "note": "The lattice lengths are the unstrained crystal's, and the bare levels the strained film's.", "bare_work_function_eV": 4.44}, "fit": "2 cells of Cu₆Sn₅(110) on 4 of Ca₂PI(10-11), with [001] along [2-31-1], in 128.4 Å² and 168 atoms; the film is strained by +1.5% and −1.1% in the plane and −0.1% along its normal", "values": {"electron_barrier_eV": 1.08, "hole_barrier_eV": 1.24, "work_of_separation_J_per_m2": 0.94, "shortest_distance_across_A": 2.26, "interface_dipole_eV": 1.15}, "standard_errors": {}, "definitions": {"electron_barrier_eV": "The substrate's conduction edge less the Fermi level.", "hole_barrier_eV": "The Fermi level less the substrate's valence edge.", "work_of_separation_J_per_m2": "The energy to part the interface into two relaxed slabs, with the film still strained.", "shortest_distance_across_A": "The shortest distance between an atom of the substrate and one of the film.", "interface_dipole_eV": "How far joining raises the film's levels against the substrate's, from where a common vacuum level puts them."}, "search": ["the learned potential PET-MAD, with D3's dispersion, relaxed 48 placings of 3 pairs of endings, and has a work of separation of 1.04 J/m² for this one", "Ca₂PI(10-11) is made neutral by a partly filled outer plane, and ends, before relaxing and in 2 cells of its face, in I, Ca₂ at 0.8 Å, P₂ at 1.8 Å, Ca₂ at 2.8 Å", "Cu₆Sn₅ ends, before relaxing and in one cell of its face, in Cu₂, Sn at 0.3 Å, Cu₂Sn₂ at 1.3 Å, Cu at 1.6 Å"], "other_endings": ["in the same DFT with Cu₆Sn₅ ending in CuSn, Cu₂Sn₂ at 1.0 Å, Cu at 1.3 Å, Sn at 1.9 Å (the cut goes through a plane of Cu₂Sn, and leaves it partly filled, with CuSn), which ranks 0.23 J/m² behind: electron barrier 1.41 eV, hole barrier 0.92 eV, dipole +0.82 eV and work of separation 0.71 J/m², with a bare work function of 4.44 eV for Cu₆Sn₅ and Cu–P nearest across (its joined cell's furthest atom, of I, moved 1.00 Å)", "in the same DFT with Cu₆Sn₅ ending in Sn, CuSn at 0.7 Å, CuSn at 1.1 Å, Cu₂Sn₂ at 2.1 Å, which ranks 0.36 J/m² behind: electron barrier 1.00 eV, hole barrier 1.32 eV, dipole +1.19 eV and work of separation 0.57 J/m², with a bare work function of 4.40 eV for Cu₆Sn₅ and Cu–P nearest across (its joined cell's furthest atom, of Sn, moved 2.33 Å; less sure, for a rearranged joined cell)"], "bonding": "shortest distance across 2.26 Å (Cu–P, the film's atom first); contacts within 1.17 times their covalent radii and 0.7 Å of both atoms' shortest: Cu–P 2.3 per nm² at 2.26–2.32 Å, Cu–I 0.8 per nm² at 2.60 Å, Sn–P 0.8 per nm² at 2.63 Å, Cu–Ca 3.9 per nm² at 2.85–3.36 Å, Sn–I 0.8 per nm² at 3.08 Å, Sn–Ca 4.7 per nm² at 3.20–3.32 Å", "structure": {"cell_A": [[-6.434, -7.483, 0.0], [10.723, -7.483, 0.0], [0.0, 0.0, 44.8]], "symbols": "I Ca Ca P P Ca Ca I I Ca Ca P P Ca Ca I I Ca Ca P P Ca Ca I I Ca Ca P P Ca Ca I I Ca Ca P P Ca Ca I I Ca Ca P P Ca Ca I I Ca Ca P P Ca Ca I I Ca Ca P P Ca Ca I I Ca Ca P P Ca Ca I I Ca Ca P P Ca Ca I Sn Sn Cu Cu Sn Sn Sn Cu Cu Cu Sn Cu Cu Sn Cu Cu Cu Sn Sn Sn Cu Cu Sn Sn Cu Cu Sn Sn Sn Cu Cu Cu Sn Cu Cu Sn Cu Cu Cu Sn Sn Sn Cu Cu Sn Sn Cu Cu Sn Sn Sn Cu Cu Cu Sn Cu Cu Sn Cu Cu Cu Sn Sn Sn Cu Cu Sn Sn Cu Cu Sn Sn Sn Cu Cu Cu Sn Cu Cu Sn Cu Cu Cu Sn Sn Sn Cu Cu", "substrate_atoms": 80, "positions_from_the_learned_potential_A": [[-4.31, -6.24, 7.19], [-2.3, -4.02, 8.31], [4.44, -11.48, 8.29], [-0.01, -2.61, 9.02], [6.44, -9.87, 9.15], [4.24, -8.31, 9.93], [8.64, -8.42, 10.09], [-2.12, -5.93, 10.9], [4.27, -13.4, 10.89], [0.02, -3.46, 11.74], [6.42, -10.9, 11.78], [4.27, -9.3, 12.7], [8.59, -9.34, 12.74], [6.43, -7.73, 13.71], [0.0, -0.25, 13.71], [0.0, -5.28, 14.55], [-4.29, -5.28, 14.55], [4.29, -10.3, 15.39], [-2.14, -2.82, 15.39], [6.43, -8.71, 16.38], [0.0, -1.23, 16.38], [0.0, -7.12, 17.37], [-4.29, -7.12, 17.37], [4.29, -12.15, 18.21], [-2.14, -4.66, 18.21], [6.43, -9.69, 19.06], [-0.0, -2.21, 19.06], [8.57, -8.16, 20.14], [4.3, -8.06, 20.06], [4.22, -14.02, 21.1], [-2.14, -6.53, 21.0], [6.48, -11.59, 21.74], [-0.05, -4.06, 21.7], [8.52, -9.23, 22.92], [4.31, -9.03, 22.69], [2.21, -7.38, 23.71], [-2.11, -7.54, 23.68], [-4.35, -5.89, 24.53], [-0.06, -5.73, 24.35], [3.9, -11.25, 24.65], [4.26, -6.24, 7.19], [-0.16, -11.5, 8.31], [2.29, -3.99, 8.29], [2.14, -10.09, 9.02], [-2.14, -9.87, 9.15], [-4.34, -8.31, 9.93], [0.06, -8.42, 10.09], [6.45, -5.93, 10.9], [2.13, -5.92, 10.89], [2.16, -10.94, 11.74], [4.27, -3.42, 11.78], [2.13, -1.82, 12.7], [0.01, -9.34, 12.74], [-2.14, -7.73, 13.71], [2.14, -7.73, 13.71], [2.14, -12.76, 14.55], [4.29, -5.28, 14.55], [2.14, -2.82, 15.39], [-0.0, -10.3, 15.39], [-2.14, -8.71, 16.38], [2.14, -8.71, 16.38], [8.58, -7.12, 17.37], [4.29, -7.12, 17.37], [2.14, -4.66, 18.21], [6.43, -4.66, 18.21], [-2.14, -9.69, 19.06], [2.14, -9.69, 19.06], [0.03, -8.09, 20.1], [-4.31, -8.08, 20.04], [2.17, -6.46, 20.99], [6.48, -6.54, 21.1], [4.4, -4.06, 21.85], [2.0, -11.55, 21.62], [0.07, -9.11, 22.79], [2.16, -1.63, 22.64], [-0.0, -0.17, 23.75], [6.42, -7.53, 23.86], [4.47, -5.74, 24.79], [8.6, -6.27, 25.07], [2.17, -3.46, 24.99], [5.15, -4.25, 37.61], [-3.51, -9.32, 37.2], [4.07, -6.52, 36.7], [0.88, -10.48, 36.63], [-0.04, -7.9, 36.71], [-2.46, -5.0, 35.98], [0.91, -3.8, 35.9], [1.82, -6.29, 35.6], [-1.35, -9.98, 35.53], [-2.42, -7.59, 35.47], [4.05, -4.84, 34.78], [-0.4, -6.14, 34.53], [2.84, -2.4, 34.44], [0.59, -11.23, 34.09], [1.68, -4.75, 33.51], [0.6, -2.39, 33.37], [-2.57, -6.06, 33.33], [-1.38, -8.54, 33.28], [1.64, -7.42, 33.16], [-0.66, -4.52, 32.28], [3.72, -5.75, 32.25], [0.64, -9.61, 31.96], [2.82, -3.08, 31.81], [5.81, -4.54, 31.14], [1.57, -5.52, 31.05], [-1.51, -9.39, 30.64], [-2.48, -6.87, 30.73], [0.61, -7.74, 29.86], [3.61, -6.67, 29.79], [-0.56, -5.27, 29.79], [-3.75, -8.98, 29.6], [0.47, -10.38, 29.44], [1.59, -3.8, 28.98], [2.59, -9.23, 28.33], [5.75, -5.29, 28.47], [-1.86, -10.24, 27.91], [-0.72, -3.71, 27.52], [3.5, -5.22, 27.63], [0.3, -8.87, 27.34], [-3.95, -7.61, 27.27], [-0.84, -6.44, 27.4], [2.22, -7.44, 26.33], [1.24, -5.06, 26.81], [-1.77, -8.27, 25.84], [-0.21, -0.5, 37.61], [1.85, -13.06, 37.2], [-1.3, -2.78, 36.7], [-4.48, -6.74, 36.63], [5.32, -11.64, 36.71], [2.9, -8.74, 35.98], [6.27, -7.54, 35.9], [7.18, -10.03, 35.6], [4.02, -13.72, 35.53], [2.94, -11.34, 35.47], [9.41, -8.58, 34.78], [4.96, -9.88, 34.53], [8.2, -6.14, 34.44], [-4.78, -7.49, 34.09], [7.04, -8.49, 33.51], [5.96, -6.13, 33.37], [2.79, -9.8, 33.33], [3.99, -12.28, 33.28], [7.0, -11.16, 33.16], [4.7, -8.26, 32.28], [-1.64, -2.01, 32.25], [-4.72, -5.86, 31.96], [8.18, -6.83, 31.81], [0.44, -0.78, 31.14], [6.95, -9.13, 31.0], [3.82, -13.14, 30.67], [2.83, -10.64, 30.69], [5.95, -11.42, 30.03], [-1.75, -2.69, 29.66], [4.77, -9.04, 29.75], [1.56, -12.8, 29.56], [-4.83, -6.57, 29.52], [6.99, -7.67, 28.62], [-2.73, -5.06, 28.62], [0.4, -1.42, 28.44], [3.61, -13.83, 28.0], [4.61, -7.49, 27.46], [8.92, -8.82, 27.25], [5.89, -12.49, 27.51], [1.2, -11.39, 27.14], [4.91, -10.1, 27.29], [-2.95, -3.46, 26.16], [6.6, -8.47, 25.96], [0.19, -0.58, 25.96]], "relaxed_positions_A": [[-4.31, -6.24, 7.19], [-2.3, -4.02, 8.31], [4.44, -11.48, 8.29], [-0.01, -2.61, 9.02], [6.44, -9.87, 9.15], [4.24, -8.31, 9.93], [8.64, -8.42, 10.09], [-2.12, -5.93, 10.9], [4.27, -13.4, 10.89], [0.02, -3.46, 11.74], [6.42, -10.9, 11.78], [4.27, -9.3, 12.7], [8.59, -9.34, 12.74], [6.43, -7.73, 13.71], [0.0, -0.25, 13.71], [0.0, -5.28, 14.55], [-4.29, -5.28, 14.55], [4.29, -10.3, 15.39], [-2.14, -2.82, 15.39], [6.43, -8.71, 16.38], [0.0, -1.23, 16.38], [0.0, -7.12, 17.37], [-4.29, -7.12, 17.37], [4.29, -12.15, 18.21], [-2.14, -4.66, 18.21], [6.43, -9.69, 19.06], [0.0, -2.21, 19.06], [8.58, -8.16, 20.11], [4.3, -8.07, 20.05], [4.23, -14.03, 21.12], [-2.14, -6.54, 21.01], [6.5, -11.6, 21.74], [-0.05, -4.06, 21.72], [8.53, -9.22, 22.88], [4.32, -9.04, 22.69], [2.22, -7.41, 23.7], [-2.1, -7.54, 23.68], [-4.32, -5.93, 24.55], [-0.05, -5.75, 24.36], [3.96, -11.29, 24.63], [4.26, -6.24, 7.19], [-0.16, -11.5, 8.31], [2.29, -3.99, 8.29], [2.14, -10.09, 9.02], [-2.14, -9.87, 9.15], [-4.34, -8.31, 9.93], [0.06, -8.42, 10.09], [6.45, -5.93, 10.9], [2.13, -5.92, 10.89], [2.16, -10.94, 11.74], [4.27, -3.42, 11.78], [2.13, -1.82, 12.7], [0.01, -9.34, 12.74], [-2.14, -7.73, 13.71], [2.14, -7.73, 13.71], [2.14, -12.76, 14.55], [4.29, -5.28, 14.55], [2.14, -2.82, 15.39], [0.0, -10.3, 15.39], [-2.14, -8.71, 16.38], [2.14, -8.71, 16.38], [8.58, -7.12, 17.37], [4.29, -7.12, 17.37], [2.14, -4.66, 18.21], [6.43, -4.66, 18.21], [-2.14, -9.69, 19.06], [2.14, -9.69, 19.06], [0.02, -8.09, 20.07], [-4.3, -8.09, 20.04], [2.18, -6.47, 20.99], [6.48, -6.54, 21.1], [4.39, -4.07, 21.82], [2.0, -11.55, 21.61], [0.08, -9.11, 22.76], [2.17, -1.65, 22.64], [0.01, -0.2, 23.77], [6.46, -7.53, 23.84], [4.46, -5.8, 24.74], [8.62, -6.29, 25.09], [2.24, -3.49, 25.02], [5.14, -4.22, 37.62], [-3.52, -9.3, 37.22], [4.06, -6.5, 36.71], [0.88, -10.46, 36.64], [-0.05, -7.88, 36.72], [-2.47, -4.98, 36.0], [0.91, -3.78, 35.91], [1.82, -6.27, 35.62], [-1.35, -9.96, 35.54], [-2.43, -7.57, 35.48], [4.05, -4.82, 34.79], [-0.41, -6.12, 34.55], [2.84, -2.38, 34.46], [0.58, -11.21, 34.1], [1.67, -4.73, 33.52], [0.6, -2.37, 33.38], [-2.57, -6.04, 33.34], [-1.38, -8.51, 33.3], [1.63, -7.4, 33.17], [-0.67, -4.5, 32.29], [3.72, -5.73, 32.26], [0.64, -9.58, 31.97], [2.81, -3.06, 31.82], [5.8, -4.53, 31.15], [1.56, -5.5, 31.07], [-1.53, -9.39, 30.65], [-2.5, -6.87, 30.75], [0.6, -7.73, 29.88], [3.59, -6.64, 29.78], [-0.58, -5.27, 29.81], [-3.77, -8.97, 29.61], [0.48, -10.36, 29.48], [1.61, -3.82, 28.99], [2.56, -9.18, 28.38], [5.72, -5.28, 28.5], [-1.85, -10.22, 27.96], [-0.71, -3.7, 27.53], [3.5, -5.19, 27.6], [0.29, -8.85, 27.33], [-3.98, -7.62, 27.29], [-0.86, -6.42, 27.42], [2.22, -7.44, 26.33], [1.22, -5.07, 26.82], [-1.79, -8.24, 25.83], [-0.22, -0.48, 37.62], [1.84, -13.04, 37.22], [-1.3, -2.76, 36.71], [-4.48, -6.72, 36.64], [5.31, -11.62, 36.72], [2.89, -8.72, 36.0], [6.27, -7.52, 35.91], [7.18, -10.01, 35.62], [4.01, -13.7, 35.54], [2.94, -11.31, 35.48], [9.41, -8.56, 34.79], [4.95, -9.86, 34.55], [8.2, -6.12, 34.46], [-4.78, -7.46, 34.1], [7.03, -8.47, 33.52], [5.96, -6.11, 33.38], [2.79, -9.78, 33.34], [3.98, -12.25, 33.3], [6.99, -11.14, 33.17], [4.69, -8.24, 32.29], [-1.64, -1.99, 32.26], [-4.72, -5.84, 31.97], [8.17, -6.8, 31.82], [0.44, -0.75, 31.15], [6.94, -9.11, 30.97], [3.81, -13.13, 30.67], [2.83, -10.62, 30.7], [5.93, -11.4, 30.05], [-1.76, -2.7, 29.68], [4.75, -9.01, 29.77], [1.55, -12.79, 29.59], [-4.82, -6.55, 29.53], [6.99, -7.66, 28.62], [-2.75, -5.05, 28.65], [0.38, -1.44, 28.45], [3.62, -13.82, 28.01], [4.62, -7.46, 27.45], [8.92, -8.82, 27.27], [5.87, -12.47, 27.52], [1.22, -11.39, 27.18], [4.85, -10.07, 27.31], [-2.97, -3.44, 26.2], [6.56, -8.46, 25.96], [0.18, -0.67, 25.97]], "largest_force_eV_per_A": 0.025}, "notes_on_the_results": {"warnings": ["Ca₂PI's bare levels, and so the dipole, are those of its partly filled plane, and may be far from a real surface's. So may the line-up, where the crystals hardly bond.", "The joined cell has rearranged, moving an atom of Cu in Cu₆Sn₅ by 3.5 Å, and another search could end elsewhere.", "Alone, the slab of Cu₆Sn₅ has rearranged, moving an atom of Cu by 2.7 Å. Its bare levels are that slab's, and the work is measured against it."]}, "run_times": ["structure search with the learned potential PET-MAD and D3 (168 atoms): 547 s on 16 vCPUs (AMD EPYC).", "r²SCAN+rVV10 potentials and edges of a bulk crystal in our DFT code (4 atoms): 6 s on 16 vCPUs (AMD EPYC).", "HSE06 band edges of a bulk crystal in our DFT code (4 atoms): 7 s on 16 vCPUs (AMD EPYC).", "r²SCAN+rVV10 relaxation of a slab in our DFT code, 7 runs (80 to 168 atoms): 112 to 1,721 s each on 16 vCPUs (Intel Xeon).", "r²SCAN+rVV10 single point of a slab in our DFT code, 3 runs (168 atoms): 540 to 960 s each on 60 vCPUs (Intel Xeon).", "r²SCAN+rVV10 single point of a slab in our DFT code, 4 runs (80 to 88 atoms): 269 to 662 s each on 16 vCPUs (Intel Xeon)."]}